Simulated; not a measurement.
{"series": "Pairs of Cl on a site of O with a defect on a site of O in cuprite Cu2O, at the charge -1", "what_changes": "the partner", "about": "These values are gathered from the members' own records, and the series may have further members that aren't given here. A pair of members is compared in the methods that have both. The methods disagree on it if two put it in opposite orders, each by more than any stated margin, and it's otherwise too close to tell if one is within that margin. Signs are counted likewise. A percentage is null where the mean size is within the margin. Agreement between methods doesn't show that they're right.", "quantities": [{"quantity": "the relaxation volume with the Fermi level tied to the valence band's edge, in Å³", "methods_and_checks": ["Plane-wave PAW DFT, from supercells' stresses, with each method on its own lattice. Against measurements, and as a share of their mean size, HSE06 missed the volumes of 12 dopants in Si, Ge, GaAs and diamond by 20% on average, the pressure shifts of 16 levels in Si, Ge, GaAs and InP by 19%, and the traceless dipoles of 6 defects in Si and diamond by 26%, with every clear sign right. Most of those levels' shifts are largely the band's own. No other host was checked, and so no oxide or nitride."], "members": [{"member": "Cl on a site of O", "HSE06": -2.7, "DD-r²SCAN": -7.2, "r²SCAN": -9.7}, {"member": "a vacancy of O", "HSE06": -9.8, "DD-r²SCAN": -12.7, "r²SCAN": -14.3, "HSEsol": -11.9}], "agreement": {"margin": 0.7, "all methods": {"on_each_member's_sign": {"agree": 2, "disagree": 0}, "on_each_pair's_order": {"agree": 1, "disagree": 0}}, "DD-r²SCAN against HSE06": {"on_each_member's_sign": {"agree": 2, "disagree": 0}, "on_each_pair's_order": {"agree": 1, "disagree": 0}, "mean_difference": -3.7, "mean_absolute_difference_as_percent_of_the_mean_size": 59.2, "mean_absolute_difference_in_changes_between_members_as_percent_of_their_mean_size": 22.5}, "r²SCAN against HSE06": {"on_each_member's_sign": {"agree": 2, "disagree": 0}, "on_each_pair's_order": {"agree": 1, "disagree": 0}, "mean_difference": -5.75, "mean_absolute_difference_as_percent_of_the_mean_size": 92.0, "mean_absolute_difference_in_changes_between_members_as_percent_of_their_mean_size": 35.2}}}]}